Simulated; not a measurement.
{"formula": "La4Ir2Au", "space_group": "Pnma", "property": "orbital make-up of the electronic states", "method": {"name": "r²SCAN, with Löwdin's projections of the states", "program": "our DFT code", "known_error": "In our tests on 61 crystals, our DFT code and VASP agreed within 0.05 eV on a centre and 1 point on a share nine times in ten, but another choice of orbitals often changes a share by 10 to 60% of itself, and typically moves a centre by 0.1 eV, or by 0.3 for an early metal's d and 0.7 for a metal's p."}, "notes": ["Our DFT code projects the states on free atoms' orbitals, made orthogonal by Löwdin's method, and our own script averages over energy, so counts and shares are approximate.", "A shell's centre is the mean energy of the middle 80% of its filled states, over all its element's atoms, and its marks are the means around their 10% and 90% points. Its count includes its share of the bonds, so a formally empty shell has one too.", "Energies are from the Fermi level, and states are counted down to −12 eV, or −17 for La 5d. A shell may have gaps between its marks, so its centre is a mean and needn't be a level. Weight in a distant band can pull a mark far out, and the centre too.", "Densities of states are of both spins, and are converged to about 5%, except beside narrow peaks and in dips. Those at the Fermi level are averaged over about 0.1 eV, so beside a steep edge they take in its tail.", "The rest of the states lies in shells that aren't named, such as most elements' outer s, or in no orbital, as between the atoms. Most metals' empty p shells aren't projected on, so their neighbours' counts and shares take in part of that weight.", "The d shell of La is wide enough to take in part of the neighbours' states, so its weight in the filled states and at the Fermi level can be too high.", "The f shell of La is empty in the free atom, so its count is mixed in from other states, and its weight in the filled states and at the Fermi level depends much on the projection.", "These states are calculated without spin–orbit coupling, which would split Au 5d and Ir 5d."], "structure": {"cell": {"a": 12.629, "b": 4.281, "c": 15.09}, "sites": [["La", "4c", 0.0148, 0.25, 0.2124], ["La", "4c", 0.1317, 0.25, 0.9765], ["La", "4c", 0.2131, 0.25, 0.6716], ["La", "4c", 0.4198, 0.25, 0.9225], ["Ir", "4c", 0.4219, 0.25, 0.6002], ["Ir", "4c", 0.4269, 0.25, 0.1112], ["Au", "4c", 0.2555, 0.25, 0.3364]], "relaxed_in": "r²SCAN", "starting_structure": "a guess, made by putting other elements into another crystal's structure, and relaxing or resizing it with learned potentials"}, "values": {"filled_shells": {"La 5d": {"electrons_per_atom": 2.1, "centre_eV": -2.39, "lower_mark_eV": -4.2, "upper_mark_eV": -0.3}, "La 4f": {"electrons_per_atom": 0.2, "centre_eV": -2.34, "lower_mark_eV": -3.7, "upper_mark_eV": -0.4}, "Ir 5d": {"electrons_per_atom": 8.0, "centre_eV": -2.75, "lower_mark_eV": -3.4, "upper_mark_eV": -2.3}, "Au 5d": {"electrons_per_atom": 9.6, "centre_eV": -4.78, "lower_mark_eV": -4.9, "upper_mark_eV": -4.5}}, "states_at_the_fermi_level_per_eV_per_atom": 0.62, "mean_states_per_eV_per_atom_in_ranges_from_the_fermi_level": {"−1.5 to 0 eV": 0.46, "−0.3 to 0 eV": 0.55, "0 to 0.3 eV": 0.7, "0 to 1.5 eV": 1.13}, "shares_at_the_fermi_level_percent": {"La 5d": 62, "La 4f": 7, "Ir 5d": 5, "Au 5d": 1, "the rest": 25}, "states_at_the_fermi_level_per_eV_per_atom_of_its_element": {"La 5d": 0.67, "La 4f": 0.072, "Ir 5d": 0.11, "Au 5d": 0.034}}, "ground_state": {"method": "r²SCAN", "program": "our DFT code", "energy_above_hull_meV_per_atom": 0, "magnetic_order": "none"}, "notes_on_the_results": {"notes": ["Within 1.5 eV of the Fermi level the density of states, per eV and atom and averaged over about 0.1 eV, is highest (1.42) at +0.75 eV. Within 1.5 eV of the Fermi level it is lowest (0.16) at the lower end of that range."]}, "run_times": {"this_property": ["Our DFT code, r²SCAN single point with density of states (28 atoms, 72 k-points, 450-point k-mesh for the density of states): 5.3 min on 16 vCPUs (Intel Xeon)."]}}